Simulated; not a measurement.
{"formula": "MgSb2F12", "space_group": "P-1", "property": "a calculation that gave no result", "of": {"calculation": "a search for hops in a learned potential", "settings": {"ion": "F", "by": "interstitial"}}, "method": {"name": "a search for hops in a learned potential, for the crystal as relaxed in r²SCAN+rVV10", "program": "UPET 0.3.1, and the DFT code"}, "notes": ["The remaining notes are on the crystal's structure and ground state.", "The gap of a halide in r²SCAN+rVV10 is typically 25 to 35% too narrow, by our tests."], "structure": {"cell": {"a": 4.933, "b": 5.337, "c": 8.507, "alpha": 74.33, "beta": 89.59, "gamma": 63}, "sites": [["Mg", "1a", 0, 0, 0], ["Sb", "2i", 0.2654, 0.5104, 0.7337], ["F", "2i", 0.0092, 0.7339, 0.8724], ["F", "2i", 0.0345, 0.2604, 0.4468], ["F", "2i", 0.0737, 0.26, 0.807], ["F", "2i", 0.4502, 0.7464, 0.0636], ["F", "2i", 0.4575, 0.7456, 0.7112], ["F", "2i", 0.4617, 0.7467, 0.3708]], "relaxed_in": "r²SCAN+rVV10", "starting_structure": "a guess, made by putting other elements into another crystal's structure, and relaxing or resizing it with learned potentials"}, "ground_state": {"method": "r²SCAN+rVV10", "program": "dft", "energy_above_hull_meV_per_atom": 0, "magnetic_order": "none"}, "notes_on_the_results": {"notes": ["No barrier is given for interstitial F, since the search in the learned potential failed to reach the saddle of a hop that may decide the barrier, and a second search, in PET-OMat, gave no sound path either. So DFT had no sound path to calculate. The search ran in the learned potential PET-MAD, in a supercell of 60 atoms that repeats every 9.8 Å, with the crystal's lattice held. The interstitial and its saddles were then relaxed again in a cell of 300 atoms (14.7 Å), whose energies are given. The potential has no notion of charge. The interstitial can rest in several forms. Form A is a pair of F atoms 2.22 Å apart that share one F1 site. Form B, which is 0.01 eV lower, is a pair of F atoms 2.27 Å apart that share one F6 site. Form C, which is 0.01 eV higher, is a pair of F atoms 2.30 Å apart that share one F5 site. Form D, which is 0.07 eV higher, is a pair of F atoms 2.25 Å apart that share one F1 site. Energies are counted from the interstitial's lowest form. The interstitial's lowest hops are one from form A to form C, in which 3 atoms move together, by 1.42, 1.42 and 0.95 Å, with its saddle at 0.07 eV; one from form B to form C, in which 3 atoms move together, by 2.10, 0.98 and 0.97 Å, at 0.09 eV; one from form B to form C, in which 4 atoms move together, by 1.71, 1.61, 0.98 and 0.97 Å, at 0.15 eV; one from form A to form D, of 0.93 Å, at 0.19 eV; one from form B to form C, in which 3 atoms move, but not in step, by 2.61, 1.42 and 1.32 Å, at 0.31 eV in the smaller cell. A saddle that is given only for the smaller cell couldn't be followed into the larger. Of 40 candidate hops, 23 were followed to a saddle, and 12 of those proved to be several hops in a row. The search dropped 7 of the 40 beforehand, for lying over about 5 eV halfway or for sliding to another resting place. As the potential relaxes them, without DFT, the hops that it followed to a saddle cross the crystal along a at 0.40 eV, which is at best an upper limit. That figure doesn't count as a value. Halfway along, and roughly relaxed by the potential in the smaller cell, 4 hops whose saddles weren't reached lie at 0.12 eV, 0.13 eV, 0.13 eV and 0.28 eV. The search broke down there, so that is no result. The search was then repeated with PET-OMat as the potential. As the potential relaxes them, without DFT, the hops that it followed to a saddle cross the crystal along a at 0.28 eV, which fails a check and may be far off. That figure doesn't count as a value. Every barrier, place, length and energy here, but the perfect crystal's, comes from structures that the learned potential relaxed and DFT didn't. Fixed settings of the search for hops, unless a run says otherwise: BFGS relaxes the defect's forms to 0.015 eV/Å or for 150 steps, whichever comes first. Each hop is first relaxed halfway along, in up to 5 of the roomiest ways past the atoms in between. Only hops that may bear on a barrier, and a few more, get a band, by one of those ways. Another way gets one only if its middle lies below that band's top, so a lower way can be missed. A band starts with 5 to 9 images between its ends, and has springs of 1 eV/Å² and the improved tangent. FIRE moves it to 0.3 eV/Å or for 25 steps, and then, with its top image climbing and looser limits for the others, to 0.04 eV/Å or for 80 steps. A band that passes a resting place is split there. A top image that hasn't settled is then moved on its own, by BFGS. A hop is given up if its ends relax to other places, if over 0.12 eV/Å is left on its top image, or if an atom jumps over 2.2 Å between images. In a larger cell BFGS relaxes each form and saddle to 0.01 eV/Å or for 110 steps, with a saddle kept from moving along its unstable mode, or along its band if none is found. It counts as lost there if its fastest atom's distance to one of its 4 nearest neighbours changes by over 0.3 Å. Any band still running 120 minutes into the search is stopped, and so is any relaxation at 180 minutes. Fixed settings of the denser bands in PET-MAD: up to 12 hops that still have no saddle, and may decide the easiest path or the barrier that was asked for, get such bands from two starts, and keep the lower. Those have 7 to 35 images between their ends, whatever number the run has set, and springs of 5 eV/Å². FIRE moves them whole for up to 250 steps, and only then do their top images climb, by BFGS. They are given up 220 minutes into the search, and in this potential the search's other two limits on time are 180 minutes longer than usual. Within one search, any second potential only recalculates the energies, with no atom moved, and its figures aren't given here."]}, "run_times": {"this_calculation": ["The learned potential PET-MAD, relaxations and nudged elastic bands for an interstitial's hops, then single points of the smaller cell in PET-OMat (61 atoms, at least 23 paths, minima and saddles relaxed again with 301 atoms): 3.8 h on 16 vCPUs (AMD EPYC).", "The learned potential PET-OMat, relaxations and nudged elastic bands for an interstitial's hops, then single points of the smaller cell in PET-MAD (61 atoms, at least 31 paths, minima and saddles relaxed again with 301 atoms): 53 min on 16 vCPUs (Intel Xeon).", "Together these used 75 vCPU-hours."]}}